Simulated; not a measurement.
{"property": "nucleation of a metal on a surface: a small cluster, flat against heaped", "metal": "Al", "atoms": 6, "substrate": "bare TiC(100)", "series": ["Al clusters on bare TiC(100), by the number of atoms", "Clusters of 6 atoms on bare TiC(100), by the metal", "Clusters of 6 Al atoms, by the substrate"], "slab": "The slab was cut from the bulk crystal, with 4 atomic layers. The lowest 2 are held at the bulk's places. Its cell has 104 atoms. ", "method": "Plane-wave PAW DFT, with a dipole correction, a 3×3 k-mesh and 0.15 eV of Gaussian smearing, from which the energies are extrapolated to none. r²SCAN+rVV10 (cutoff 450 eV) chose the structures. RPBE (420 eV) and PBEsol (420 eV) relaxed those again wherever they give a value, with no wider search. All are on r²SCAN+rVV10's lattice. In the DFT code each final energy had a search for lower electronic states with collinear spins, which doesn't try every magnetic order. There is no spin–orbit, zero-point or thermal term, and no vibrations were calculated. The free atom is in each method's lowest state, which needn't be the real atom's.", "search": "The learned potentials PET-MAD-S v1.6.0 and PET-OMat-S v1.0.0 (with D3) and a third one relaxed 490 random, grown and altered starts, and any that split or came within 4.3 Å of its periodic image was dropped. r²SCAN+rVV10 at 450 eV on a 2×2 k-mesh shifted off Γ began to relax 21 of their low structures, and went on with 7, of which 4 had the full settings. A potential also chose some of the relaxations' steps, but every structure here ends on DFT's own forces (at most 0.06 eV/Å, or 0.08 in the other relaxed methods).", "definitions": "A cluster is heaped if an atom sits on top of others, or stands over 1.2 Å above one and clearly further from the slab, so an upright one counts. Any other is called flat, and can be tilted, puckered or even three-dimensional. Either may be a saddle. One under which a bond of the slab has parted counts apart, as reacted. Reactions, alloying and defects weren't searched for. But for their difference, the energies are of the lower of flat and heaped, and a positive binding is a gain.", "known_errors": "This method missed our own marks against measurements. In r²SCAN+rVV10, dimers' binding on metals had a median error of 47% (0.09 eV; always guessing the measured median gives 34%), too strong in 6 of 14, with the right sign in 10 of 11 changes over 0.1 eV. Lone atoms' binding, nearly all on metals, had a median error of 26% (0.53 eV; always guessing the measured median gives 15%), too strong in 21 of 26, with the right sign in 48 of 62 changes over 0.1 eV. Whether the flat cluster of six is the lower gave the observed wetting in 50 of 59 pairs, and wrongly said 'wets' in 9 and 'does not wet' in 0, while guessing that metals alone are wetted gets 50. No nitride, silica or passivated face was among these. A search of twice the effort from another seed, on 25 random pairs of this sort, ended over 0.1 eV lower for 8 of 129 structures and as much higher for 1 (by at most 1.2 eV, or 11% of that one's binding against free atoms). It found 6 forms that the first hadn't, and missed 3. With a denser mesh (and a metal one layer thicker) or a wider sheet, the binding per atom of 12 clusters of four against free atoms moved by at most 0.09 eV (2%). Heaped less flat moved by at most 0.11 eV (10% of its mean size), but for one case whose new search missed the lowest heap, by 2.0 eV.", "doubts": ["Some of these results are doubtful; see the notes after them."], "energies_eV": {"binding per atom, against lone adatoms": {"r²SCAN+rVV10": 0.98, "RPBE": 0.88, "PBEsol": 1.0}, "binding of the last atom, against a lone adatom": {"r²SCAN+rVV10": 1.67, "RPBE": 1.52, "PBEsol": 1.65}, "energy per atom over the bulk metal": {"r²SCAN+rVV10": -0.11, "RPBE": 0.01, "PBEsol": -0.1}, "binding per atom, against free atoms": {"r²SCAN+rVV10": 3.85, "RPBE": 3.15, "PBEsol": 3.91}, "binding against two clusters, of 4 and 2 atoms": {"r²SCAN+rVV10": 1.82, "RPBE": 1.85, "PBEsol": 1.95}, "binding against two clusters, of 3 and 3 atoms": {"r²SCAN+rVV10": 2.91, "RPBE": 2.84, "PBEsol": 2.97}}, "agreement_on_the_sign": {"binding per atom, against lone adatoms": "all 3 methods agree"}, "structures_in_r²SCAN+rVV10": {"surface_cell_ang": [[11.02, 0.0], [0.0, 11.02]], "flat": {"shape": "planar", "raised_atoms": 0, "distances_between_neighbours_ang": [2.64, 2.64, 2.7, 2.7, 2.7, 2.71, 2.86], "each_atom's_nearest_in_the_slab_ang": ["C 2.00", "C 2.01", "C 2.00", "C 2.02", "C 2.02", "C 2.01"], "heights_over_the_clean_slab's_highest_atom_but_H_ang": [1.94, 2.01, 1.94, 2.01, 2.01, 2.01], "largest_move_of_a_slab_atom_but_H_ang": 0.11, "bader_charge_e": 3.48, "atoms'_Hirshfeld_moments_muB": [0.0, 0.0, 0.0, 0.0, 0.0, 0.0], "moment_of_the_cell_muB": 0.0, "work_function_eV": 4.59, "binding_within_the_cluster_lifted_off_and_frozen_eV": 10.86, "binding_of_that_frozen_cluster_to_the_slab_eV": 12.25, "distance_to_its_periodic_image_ang": 5.1, "atoms_from_its_middle_ang": ["Al 0.80 1.19 -0.05", "Al -1.51 2.58 0.02", "Al -0.80 -1.18 -0.05", "Al -2.99 0.39 0.03", "Al 2.99 -0.40 0.03", "Al 1.51 -2.58 0.02"], "nearest_slab_atoms_ang": ["C 0.85 1.28 -2.05", "C -0.85 -1.28 -2.05", "C -1.69 2.97 -1.95", "C 1.69 -2.97 -1.95", "C -3.39 0.41 -1.95", "C 3.39 -0.41 -1.95", "Ti -1.25 0.83 -2.20", "Ti 1.25 -0.83 -2.20", "Ti -0.44 -3.42 -2.07", "Ti 0.44 3.42 -2.07", "Ti -2.99 -1.74 -2.07", "Ti 2.99 1.74 -2.07", "Ti -3.83 2.56 -2.05", "Ti 3.83 -2.56 -2.05", "Ti -5.51 0.00 -2.06", "Ti 2.13 -5.10 -2.08", "Ti -2.13 5.10 -2.08"]}, "heaped": {"shape": "three-dimensional", "raised_atoms": 1, "distances_between_neighbours_ang": [2.52, 2.59, 2.63, 2.63, 2.74, 2.74, 2.91, 2.91, 3.08], "each_atom's_nearest_in_the_slab_ang": ["C 1.97", "C 2.07", "Ti 4.11", "C 2.07", "C 2.12", "C 2.12"], "heights_over_the_clean_slab's_highest_atom_but_H_ang": [2.0, 1.99, 3.94, 1.99, 1.88, 1.88], "largest_move_of_a_slab_atom_but_H_ang": 0.19, "atoms'_Hirshfeld_moments_muB": [0.0, 0.0, 0.0, 0.0, 0.0, 0.0], "moment_of_the_cell_muB": 0.0, "work_function_eV": 4.17, "binding_within_the_cluster_lifted_off_and_frozen_eV": 10.65, "binding_of_that_frozen_cluster_to_the_slab_eV": 10.48, "distance_to_its_periodic_image_ang": 5.7, "atoms_from_its_middle_ang": ["Al -2.77 -0.55 -0.28", "Al -0.66 1.44 -0.29", "Al -1.18 -0.24 1.66", "Al -0.05 -1.58 -0.29", "Al 2.07 1.73 -0.40", "Al 2.58 -0.81 -0.40"], "nearest_slab_atoms_ang": ["C -3.11 -0.62 -2.21", "C -1.38 1.95 -2.16", "C -0.53 -2.33 -2.16", "C 3.68 -1.46 -2.09", "C 2.83 2.76 -2.09", "C 1.17 0.23 -2.12", "Ti 0.69 2.43 -2.44", "Ti 1.57 -1.99 -2.43", "Ti 3.34 0.67 -2.44", "Ti -0.97 -0.19 -2.45", "Ti -2.69 -2.79 -2.37", "Ti -3.55 1.54 -2.38", "Ti -5.22 -1.05 -2.36"]}}, "lone_adatom": {"binding_against_the_free_atom_eV": {"r²SCAN+rVV10": 2.88, "RPBE": 2.26, "PBEsol": 2.91}, "in_r²SCAN+rVV10": {"each_atom's_nearest_in_the_slab_ang": ["C 1.98"], "heights_over_the_clean_slab's_highest_atom_but_H_ang": [2.08], "largest_move_of_a_slab_atom_but_H_ang": 0.1, "bader_charge_e": 0.75, "atoms'_Hirshfeld_moments_muB": [0.0], "moment_of_the_cell_muB": 0.0, "work_function_eV": 4.59}}, "free_atom's_unpaired_electrons": {"r²SCAN+rVV10": 1.0, "RPBE": 1.0, "PBEsol": 1.0}, "bulk_metal_cohesive_energy_eV": {"r²SCAN+rVV10": 3.74, "RPBE": 3.16, "PBEsol": 3.81}, "clean_slab_in_r²SCAN+rVV10": {"work_function_eV": 4.5}, "other_runs": "Those of the lone adatom, the clean slab and the other references are in this pair's record of two atoms, and each smaller cluster's in its own.", "notes_on_the_results": {"doubts": ["With 6 Al, a heaped structure that was about 0.6 eV lower on the rough settings didn't keep that form as it was relaxed further. So the heaped one that is left lies high, and the energies that would rest on it are left out.", "With 5 Al a learned potential gave a lower structure that came too near its periodic image, such as an endless chain, so a larger cell may hold a lower and longer shape."]}, "run_times": ["relaxations with a learned potential, and not DFT, 5 runs (110 atoms): 1 to 22 s each on one shared H100.", "search for a cluster's structures on the learned potential PET-MAD-S v1.6.0 (110 atoms): 620 s on 8 vCPUs (AMD EPYC).", "search for a cluster's structures on the learned potential PET-OMat-S v1.0.0 (110 atoms): 290 s on 8 vCPUs (Intel Xeon).", "r²SCAN+rVV10 points of a first look at a cluster, in the DFT code, 10 runs (110 atoms): 63 to 117 s each on 8 vCPUs (AMD EPYC, AMD EPYC 9755).", "r²SCAN+rVV10 points of a first look at a cluster (first steps chosen on PET-OMat-S v1.0.0, corrected to them), in the DFT code, 6 runs (110 atoms): 107 to 212 s each on 8 vCPUs (AMD EPYC, AMD EPYC 9755, Intel Xeon).", "r²SCAN+rVV10 points of a first look at a cluster (first steps chosen on PET-MAD-S v1.6.0, corrected to them), in the DFT code, 5 runs (110 atoms): 75 to 234 s each on 8 vCPUs (AMD EPYC, AMD EPYC 9755, Intel Xeon).", "r²SCAN+rVV10 points that relax a cluster (first steps chosen on PET-OMat-S v1.0.0, corrected to them), in the DFT code, 2 runs (110 atoms): 105 to 253 s each on 8 vCPUs (AMD EPYC, Intel Xeon).", "r²SCAN+rVV10 points that relax a cluster (first steps chosen on PET-MAD-S v1.6.0, corrected to them), in the DFT code, 2 runs (110 atoms): 125 to 713 s each on 8 vCPUs (Intel Xeon).", "r²SCAN+rVV10 points that relax a cluster, with the search for lower states (first steps chosen on PET-OMat-S v1.0.0, corrected to them), in the DFT code (110 atoms): 435 s on 32 vCPUs (AMD EPYC).", "r²SCAN+rVV10 points that relax a cluster, with the search for lower states, in the DFT code, 3 runs (110 atoms): 421 to 1,997 s each on 32 vCPUs (AMD EPYC, Intel Xeon).", "RPBE points that relax a cluster, with the search for lower states (first steps chosen on PET-OMat-S v1.0.0, corrected to them), in the DFT code (110 atoms): 217 s on 32 vCPUs (Intel Xeon).", "PBEsol points that relax a cluster, with the search for lower states (first steps chosen on PET-OMat-S v1.0.0, corrected to them), in the DFT code (110 atoms): 214 s on 32 vCPUs (Intel Xeon).", "r²SCAN+rVV10 single points of a cluster lifted off its slab, with the search for lower states, in the DFT code, 2 runs (6 atoms): 140 to 833 s each on 8 vCPUs (AMD EPYC 9755, Intel Xeon).", "RPBE points that relax a cluster, with the search for lower states, in the DFT code (110 atoms): 164 s on 32 vCPUs (AMD EPYC).", "PBEsol points that relax a cluster, with the search for lower states, in the DFT code (110 atoms): 221 s on 32 vCPUs (AMD EPYC)."]}